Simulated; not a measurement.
{"formula": "AgBi6O4(PO4)4", "space_group": "P-1", "property": "magnetic ground state among collinear orders", "method": {"name": "r²SCAN", "program": "dft", "known_error": "On insulators without a U in our tests, it told rightly whether a magnet has a net moment or is an antiferromagnet in 124 of 135, missed measured ordered moments by 0.4 μB on average, and gave an order to 9 of 22 that really have none. Its competing phases and elements may have used any of our builds. Put on one zero, their energies agreed within 0.13 meV per atom in nine of ten, but about one magnetic run in fifty ended in another state."}, "notes": ["The moments are spins alone, and a site's is that within a sphere whose radius is about 0.4 of its atom's shortest bond.", "A label such as O2 counts that element's sites, in the structure's order.", "The values with spin–orbit coupling rest on a further run, with no atom moved and the spins started along c. All the others leave it out."], "caution": "Some of these results are doubtful; see the notes after them.", "structure": {"cell": {"a": 6.919, "b": 7.494, "c": 9.285, "alpha": 106.36, "beta": 94.77, "gamma": 111.46}, "sites": [["Ag", "1a", 0, 0, 0], ["Bi", "2i", 0.1921, 0.7029, 0.6784], ["Bi", "2i", 0.3412, 0.1351, 0.5092], ["Bi", "2i", 0.4299, 0.7791, 0.0758], ["P", "2i", 0.0602, 0.264, 0.7683], ["P", "2i", 0.3462, 0.3957, 0.2432], ["O", "2i", 0.0593, 0.8051, 0.3994], ["O", "2i", 0.0887, 0.8254, 0.1305], ["O", "2i", 0.1221, 0.2343, 0.2352], ["O", "2i", 0.151, 0.4993, 0.8333], ["O", "2i", 0.2372, 0.1845, 0.7614], ["O", "2i", 0.3355, 0.9069, 0.8978], ["O", "2i", 0.3832, 0.3624, 0.0795], ["O", "2i", 0.351, 0.6084, 0.3173], ["O", "2i", 0.4449, 0.9656, 0.6284], ["O", "2i", 0.4822, 0.6279, 0.6546]], "relaxed_in": "r²SCAN", "starting_structure": "a guess, made by putting other elements into another crystal's structure, and relaxing or resizing it with learned potentials"}, "values": {"magnetic_order": "ferromagnetic", "kind_of_order_is_decided_in_this_method": false, "net_moment_μB_per_formula_unit": 1.0, "magnetisation_T": 0.028, "site_moments_μB": {"Ag": 0.47, "O2": 0.09, "O3": 0.09}, "with_spin_orbit": {"sizes_of_spin_moments_μB": {"Ag": 0.46}, "net_spin_moment_μB_per_formula_unit": 0.99}, "without_it_on_the_same_k_points": {"sizes_of_spin_moments_μB": {"Ag": 0.47}, "net_spin_moment_μB_per_formula_unit": 1.0}, "list_of_orders": [{"order": "spins opposed in all of the Ag–Ag pairs at 6.92 Å, all at 7.49 Å and all at 9.29 Å", "energy_meV_per_magnetic_atom": -0.5}, {"order": "spins opposed in all of the Ag–Ag pairs at 6.92 Å, all at 7.49 Å and none at 9.29 Å", "energy_meV_per_magnetic_atom": -0.5}, {"order": "spins opposed in all of the Ag–Ag pairs at 6.92 Å, none at 7.49 Å and all at 9.29 Å", "energy_meV_per_magnetic_atom": -0.5}, {"order": "spins opposed in all of the Ag–Ag pairs at 6.92 Å, none at 7.49 Å and none at 9.29 Å", "energy_meV_per_magnetic_atom": -0.5}, {"order": "parallel spins", "energy_meV_per_magnetic_atom": 0}]}, "ground_state": {"method": "r²SCAN", "program": "dft", "energy_above_hull_meV_per_atom": 0}, "notes_on_the_results": {"notes": ["By their coarse meshes of k-points, the list's energies can be several meV off.", "The lowest orders that were compared lie within 1 meV per magnetic atom of each other, so in this method the crystal would order only below about 10 K, if at all, unless other pairs of spins couple more strongly.", "The magnetic order is undecided, since the lowest states are too close to rank with confidence. One of them has opposed spins and no net moment, and the values are for another.", "No state is clearly lower than this one, of those found from nine collinear starts. The list's distances and energies, per Ag, are from rougher runs with fewer k-points, on the structure relaxed from parallel spins. With the full k-points, and relaxed only where that promised a gain, the best other state lies 0.5 meV per Ag lower. That is so slight that parallel spins are shown by convention. The gap depends on the order: in r²SCAN and on the same k-points, another state, with opposed spins and no net moment, has a gap that is 0.09 eV wider. The list leaves out further states, from 0.0 up.", "Without a U, the gap in r²SCAN of a compound with moments on an open d shell can be several times too narrow."]}}